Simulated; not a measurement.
{"series": "Wet etching by H₃O⁺ (hydrolysis), with 2 further water molecules: M(OH)₃–OM(OH)₃", "what_changes": "the element M", "about": "These values are gathered from the members' own records, and the series may have further members that aren't given here. A pair of members is compared in the methods that have both. The methods disagree on it if two put it in opposite orders, each by more than any stated margin, and it's otherwise too close to tell if one is within that margin. Signs are counted likewise. A percentage is null where the mean size is within the margin. Agreement between methods doesn't show that they're right.", "quantities": [{"quantity": "the free-energy barrier at 25 °C, in kJ/mol, as the largest rise from the separate reactants, their complex or an intermediate", "methods_and_checks": ["Each cluster is a free molecule, whose name gives the bond that breaks after a dash, or as atoms 1 and 2 of its SMILES, and one step's rate isn't a film's etch rate. The functionals' values are def2-TZVPD single points by PySCF 2.15.1, in SMD water unless another continuum is named, on B3LYP-D4's structures, which a learned potential proposed, and with B3LYP-D4's vibrations. Any CCSD(T) is Psi4 1.11's DLPNO, with MP2's correction to the basis limit and ωB97M-V's solvation. The separate reactants are the cluster alone, and the etchant with its waters, each at 1 mol/L but for water, which is pure. Every method's barrier is along the path whose top is the lowest found by ωB97M-V, though it may start from a minimum beside that path, and every method's highest free energy is on that same path, which needn't be the lowest by the other methods. These calculations missed their check against measurements. ωB97M-V's barriers are 13 kJ/mol (17%) off on average for molecules in water, and order 49 of 53 clearly different pairs rightly, but its differences are about as far off as the measured ones are large. Against films' etch rates it's 27 kJ/mol (30%) off for Si, Ge and their compounds, and 44 (54%) too low for metals' oxides. It orders only 24 of 35 clear pairs of films rightly, and wrongly makes nitride faster than silica in dilute HF, and Ge slower than Si in H₂O₂.", {"for": ["Si(OH)₃–OSi(OH)₃", "Ge(OH)₃–OGe(OH)₃"], "about": "H₃O⁺ has to stay beside the bond, and one of its own few waters attacks, so its barrier is probably higher than in a bath. "}, "Water's own path also runs in such a bath, so a barrier above water's doesn't mean that this etchant slows the step.", {"for": ["Sn(OH)₃–OSn(OH)₃", "Ti(OH)₃–OTi(OH)₃", "Zr(OH)₃–OZr(OH)₃", "Hf(OH)₃–OHf(OH)₃"], "about": "A metal starts with at most four neighbours here, fewer than it has in many solids, and so may react far more easily than its film. Its levels include its uptake of water, which is taken to be fast, so they aren't like for like with a nonmetal's. It can take up only the case's own few waters, which it shares with any second metal, so it may still have too few."}], "members": [{"member": "Si(OH)₃–OSi(OH)₃", "note": "Associative.", "PBE0-D3(BJ)": 85.4, "LC-ωPBE-D3(BJ)": 86.8, "ωB97M-V in C-PCM": 73.7}, {"member": "Ge(OH)₃–OGe(OH)₃", "note": "Associative.", "PBE0-D3(BJ)": 45.1, "r²SCAN-D4": 38.5, "LC-ωPBE-D3(BJ)": 48.5, "ωB97M-V in C-PCM": 43.9}, {"member": "Sn(OH)₃–OSn(OH)₃", "note": "Hydrolysis. Its record lists a doubt.", "ωB97M-V": 48.8, "PBE0-D3(BJ)": 39.3, "r²SCAN-D4": 45.7, "LC-ωPBE-D3(BJ)": 45.1, "ωB97M-V in C-PCM": 62.5}, {"member": "Ti(OH)₃–OTi(OH)₃", "note": "Hydrolysis.", "ωB97M-V": 31.9, "PBE0-D3(BJ)": 38.0, "r²SCAN-D4": 35.4, "LC-ωPBE-D3(BJ)": 34.2, "ωB97M-V in C-PCM": 34.9}, {"member": "Zr(OH)₃–OZr(OH)₃", "note": "Hydrolysis.", "ωB97M-V": 46.6, "PBE0-D3(BJ)": 39.4, "r²SCAN-D4": 42.7, "LC-ωPBE-D3(BJ)": 46.4, "ωB97M-V in C-PCM": 59.9}, {"member": "Hf(OH)₃–OHf(OH)₃", "note": "Hydrolysis.", "ωB97M-V": 54.7, "PBE0-D3(BJ)": 49.1, "r²SCAN-D4": 52.9, "LC-ωPBE-D3(BJ)": 55.4, "ωB97M-V in C-PCM": 62.1}]}, {"quantity": "the path's highest free energy above the separate reactants at 25 °C, in kJ/mol", "methods_and_checks": ["Each cluster is a free molecule, whose name gives the bond that breaks after a dash, or as atoms 1 and 2 of its SMILES, and one step's rate isn't a film's etch rate. The functionals' values are def2-TZVPD single points by PySCF 2.15.1, in SMD water unless another continuum is named, on B3LYP-D4's structures, which a learned potential proposed, and with B3LYP-D4's vibrations. Any CCSD(T) is Psi4 1.11's DLPNO, with MP2's correction to the basis limit and ωB97M-V's solvation. The separate reactants are the cluster alone, and the etchant with its waters, each at 1 mol/L but for water, which is pure. Every method's barrier is along the path whose top is the lowest found by ωB97M-V, though it may start from a minimum beside that path, and every method's highest free energy is on that same path, which needn't be the lowest by the other methods. These calculations missed their check against measurements. ωB97M-V's barriers are 13 kJ/mol (17%) off on average for molecules in water, and order 49 of 53 clearly different pairs rightly, but its differences are about as far off as the measured ones are large. Against films' etch rates it's 27 kJ/mol (30%) off for Si, Ge and their compounds, and 44 (54%) too low for metals' oxides. It orders only 24 of 35 clear pairs of films rightly, and wrongly makes nitride faster than silica in dilute HF, and Ge slower than Si in H₂O₂.", {"for": ["Si(OH)₃–OSi(OH)₃", "Ge(OH)₃–OGe(OH)₃"], "about": "H₃O⁺ has to stay beside the bond, and one of its own few waters attacks, so its barrier is probably higher than in a bath. "}, "Water's own path also runs in such a bath, so a barrier above water's doesn't mean that this etchant slows the step.", {"for": ["Sn(OH)₃–OSn(OH)₃", "Ti(OH)₃–OTi(OH)₃", "Zr(OH)₃–OZr(OH)₃", "Hf(OH)₃–OHf(OH)₃"], "about": "A metal starts with at most four neighbours here, fewer than it has in many solids, and so may react far more easily than its film. Its levels include its uptake of water, which is taken to be fast, so they aren't like for like with a nonmetal's. It can take up only the case's own few waters, which it shares with any second metal, so it may still have too few."}], "members": [{"member": "Si(OH)₃–OSi(OH)₃", "PBE0-D3(BJ)": 85.4, "LC-ωPBE-D3(BJ)": 86.8, "ωB97M-V in C-PCM": 73.7}, {"member": "Ge(OH)₃–OGe(OH)₃", "PBE0-D3(BJ)": 45.1, "r²SCAN-D4": 38.5, "LC-ωPBE-D3(BJ)": 48.5, "ωB97M-V in C-PCM": 43.9}, {"member": "Sn(OH)₃–OSn(OH)₃", "ωB97M-V": -34.9, "PBE0-D3(BJ)": -28.2, "r²SCAN-D4": -41.7, "LC-ωPBE-D3(BJ)": -33.7, "ωB97M-V in C-PCM": -28.9}, {"member": "Ti(OH)₃–OTi(OH)₃", "ωB97M-V": 5.2, "PBE0-D3(BJ)": 21.4, "r²SCAN-D4": 12.1, "LC-ωPBE-D3(BJ)": 12.9, "ωB97M-V in C-PCM": -1.5}, {"member": "Zr(OH)₃–OZr(OH)₃", "ωB97M-V": -50.6, "PBE0-D3(BJ)": -33.5, "r²SCAN-D4": -42.8, "LC-ωPBE-D3(BJ)": -46.2, "ωB97M-V in C-PCM": -72.8}, {"member": "Hf(OH)₃–OHf(OH)₃", "ωB97M-V": -59.3, "PBE0-D3(BJ)": -40.3, "r²SCAN-D4": -49.4, "LC-ωPBE-D3(BJ)": -54.3, "ωB97M-V in C-PCM": -86.5}]}]}